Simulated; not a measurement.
{"material": "amorphous Si₉₀La₁₀ oxide", "family": "silicate, aluminate and oxynitride glasses", "design": {"Al": 0, "Mg": 0, "Sr": 0, "La": 10, "Y": 0, "Sc": 0, "Ta": 0, "Ti": 0, "nitrogen": 0}, "nominal_atomic_percent": {"Si": 30.51, "La": 3.39, "O": 66.1}, "method": "One small cell of this glass, which a learned potential quenched from the melt. r²SCAN in the DFT code relaxed the atoms without spin, in a cell whose volume the potential had set, and HSE06 was run on the result. A gap lies between a cell's highest filled and lowest empty levels at Γ, so tail and defect states count. The formation energy is from the elements' crystals and O₂ and N₂ molecules, with no correction. The quench is many orders of magnitude faster than any real melt's, and the glass has no hydrogen or pores, so a deposited film may be denser or lighter. This composition may crystallise or unmix when it is really melted.", "check_against_measurements": "None of these values has been checked against measurements.", "atoms_in_the_cell": {"La": 2, "O": 53, "Si": 25}, "shows_crystalline_order": false, "formation_energy_ev_per_atom": -2.948, "r2scan_gap_ev": 4.641, "hse06_gap_ev": 5.741, "relaxation": {"converged": true, "steps": 8, "energy_change_ev": -0.104, "largest_force_left_ev_per_angstrom": 0.053}, "structure_from_the_learned_potential": {"cubic_cell_side_angstrom": 10.694, "positions_angstrom": {"La": [[3.312, 0.63, 2.871], [3.32, 2.789, 6.493]], "O": [[1.292, 4.079, 5.989], [2.522, 2.596, 9.471], [2.595, 8.681, 5.231], [6.372, 5.121, 3.808], [0.276, 4.013, 9.633], [2.356, 2.555, 4.167], [6.033, 1.598, 9.551], [4.474, 9.372, 3.547], [4.283, 4.603, 5.877], [0.225, 7.495, 4.727], [6.365, 8.603, 0.325], [10.436, 2.894, 4.729], [4.721, 7.122, 5.101], [4.554, 6.708, 10.194], [3.826, 5.057, 2.697], [1.981, 1.088, 1.042], [2.134, 4.266, 0.793], [8.668, 6.081, 4.739], [2.475, 7.568, 8.805], [7.975, 8.059, 8.998], [10.531, 7.501, 9.304], [1.116, 9.527, 8.054], [3.516, 0.257, 9.73], [9.715, 3.533, 7.369], [4.561, 6.497, 7.654], [5.97, 3.872, 1.662], [4.249, 1.145, 5.082], [0.888, 1.638, 6.947], [1.945, 6.681, 1.617], [8.834, 0.864, 4.8], [2.776, 5.034, 9.008], [1.417, 8.858, 0.111], [6.641, 5.663, 6.31], [3.789, 8.507, 1.181], [8.859, 5.435, 9.025], [0.353, 10.092, 4.857], [7.997, 10.614, 9.937], [1.24, 4.781, 3.241], [6.847, 2.015, 3.452], [1.602, 8.968, 2.799], [5.007, 1.408, 1.681], [0.724, 0.829, 9.396], [9.705, 10.661, 7.117], [5.798, 9.763, 8.852], [7.552, 1.868, 0.999], [8.784, 8.856, 5.297], [9.485, 7.02, 7.008], [8.545, 2.684, 9.466], [4.605, 0.94, 7.528], [7.836, 3.472, 5.285], [5.074, 9.498, 6.09], [6.684, 1.111, 5.993], [5.692, 6.592, 1.788]], "Si": [[4.238, 8.653, 4.934], [9.16, 6.998, 8.59], [1.878, 4.024, 9.921], [5.032, 5.974, 6.207], [7.098, 9.243, 9.705], [9.545, 10.295, 5.508], [5.235, 0.396, 6.083], [5.108, 7.644, 0.71], [7.424, 5.041, 5.029], [2.33, 5.19, 2.098], [1.186, 3.606, 4.32], [7.576, 1.906, 4.866], [1.205, 8.762, 4.408], [2.189, 8.262, 1.416], [1.18, 8.392, 9.245], [3.606, 6.451, 8.92], [5.454, 5.161, 2.498], [7.58, 1.519, 10.125], [9.484, 3.923, 8.941], [4.976, 0.456, 9.049], [2.172, 1.127, 10.174], [9.436, 7.341, 5.432], [6.3, 2.286, 1.951], [0.414, 0.298, 7.892], [0.079, 2.971, 6.331]]}}, "structure_relaxed_by_dft": {"cubic_cell_side_angstrom": 10.694, "positions_angstrom": {"La": [[3.322, 0.635, 2.861], [3.367, 2.768, 6.463]], "O": [[1.346, 4.07, 6.026], [2.518, 2.618, 9.49], [2.58, 8.708, 5.232], [6.36, 5.14, 3.825], [0.259, 3.998, 9.654], [2.372, 2.582, 4.144], [6.039, 1.561, 9.556], [4.452, 9.357, 3.533], [4.354, 4.562, 5.848], [0.22, 7.499, 4.746], [6.372, 8.596, 0.357], [10.463, 2.939, 4.74], [4.662, 7.105, 5.127], [4.57, 6.7, 10.22], [3.831, 5.022, 2.702], [1.959, 1.051, 1.013], [2.084, 4.207, 0.858], [8.675, 6.083, 4.735], [2.519, 7.62, 8.802], [7.997, 8.04, 9.043], [10.558, 7.433, 9.284], [1.053, 9.501, 8.052], [3.516, 0.285, 9.688], [9.743, 3.508, 7.376], [4.541, 6.423, 7.68], [5.998, 3.918, 1.642], [4.248, 1.131, 5.068], [0.912, 1.612, 6.92], [2.0, 6.664, 1.576], [8.84, 0.892, 4.766], [2.718, 5.087, 9.107], [1.377, 8.83, 0.111], [6.646, 5.713, 6.31], [3.768, 8.543, 1.138], [8.849, 5.408, 9.007], [0.349, 10.101, 4.826], [7.996, 10.597, 9.97], [1.246, 4.841, 3.286], [6.829, 2.055, 3.441], [1.598, 8.932, 2.792], [4.981, 1.482, 1.665], [0.723, 0.838, 9.367], [9.7, 10.677, 7.086], [5.804, 9.731, 8.876], [7.545, 1.891, 0.993], [8.78, 8.875, 5.281], [9.445, 7.036, 7.006], [8.549, 2.654, 9.457], [4.65, 0.912, 7.503], [7.823, 3.492, 5.302], [5.101, 9.477, 6.056], [6.686, 1.113, 5.954], [5.652, 6.634, 1.842]], "Si": [[4.226, 8.652, 4.917], [9.163, 6.976, 8.593], [1.857, 4.021, 9.973], [5.026, 5.96, 6.212], [7.103, 9.221, 9.735], [9.542, 10.313, 5.471], [5.247, 0.378, 6.05], [5.093, 7.66, 0.734], [7.417, 5.065, 5.034], [2.337, 5.181, 2.116], [1.22, 3.638, 4.342], [7.568, 1.929, 4.843], [1.2, 8.76, 4.401], [2.185, 8.255, 1.406], [1.181, 8.375, 9.241], [3.6, 6.453, 8.959], [5.45, 5.174, 2.499], [7.575, 1.503, 10.136], [9.487, 3.897, 8.948], [4.985, 0.434, 9.021], [2.168, 1.137, 10.163], [9.422, 7.358, 5.425], [6.288, 2.326, 1.931], [0.403, 0.294, 7.878], [0.124, 2.973, 6.346]]}}, "run_times": ["a learned potential's quench at 7 K/ps in LAMMPS, 4 melts to a run, 4 runs (399 to 401 atoms): 4,296 to 4,379 s each on 4 vCPUs (AMD EPYC).", "a learned potential's quench of 6 small cells in LAMMPS (80 atoms): 176 s on 4 vCPUs (AMD EPYC).", "r²SCAN relaxation, 6 runs (80 to 82 atoms): 25 to 199 s each on 16 vCPUs (AMD EPYC, Intel Xeon).", "r²SCAN single point, 6 runs (80 to 82 atoms): 5 to 6 s each on 16 vCPUs (AMD EPYC).", "HSE06 single point, 6 runs (80 to 82 atoms): 11 to 27 s each on 16 vCPUs (AMD EPYC, Intel Xeon)."]}